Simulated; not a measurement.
{"material": "amorphous Si₅₄Sr₃₇Y₉ oxynitride with 39% N", "family": "silicate, aluminate and oxynitride glasses", "design": {"Al": 0, "Mg": 0, "Sr": 37, "La": 0, "Y": 9, "Sc": 0, "Ta": 0, "Ti": 0, "nitrogen": 39}, "nominal_atomic_percent": {"Si": 23.21, "Sr": 15.9, "Y": 3.87, "O": 34.78, "N": 22.24}, "method": "One small cell of this glass, which a learned potential quenched from the melt. r²SCAN in the DFT code relaxed the atoms without spin, in a cell whose volume the potential had set, and HSE06 was run on the result. A gap lies between a cell's highest filled and lowest empty levels at Γ, so tail and defect states count. The formation energy is from the elements' crystals and O₂ and N₂ molecules, with no correction. The quench is many orders of magnitude faster than any real melt's, and the glass has no hydrogen or pores, so a deposited film may be denser or lighter. This composition may crystallise, unmix or lose nitrogen when it is really melted.", "check_against_measurements": "None of these values has been checked against measurements.", "atoms_in_the_cell": {"N": 17, "O": 27, "Si": 18, "Sr": 12, "Y": 3}, "shows_crystalline_order": false, "formation_energy_ev_per_atom": -2.438, "r2scan_gap_ev": 3.2, "hse06_gap_ev": 4.057, "relaxation": {"converged": true, "steps": 9, "energy_change_ev": -0.145, "largest_force_left_ev_per_angstrom": 0.051}, "structure_from_the_learned_potential": {"cubic_cell_side_angstrom": 10.366, "positions_angstrom": {"N": [[1.134, 2.976, 1.576], [0.899, 1.182, 9.619], [0.712, 8.697, 9.283], [3.862, 8.652, 2.679], [5.037, 9.692, 8.021], [0.523, 0.163, 1.62], [3.943, 2.814, 0.7], [2.901, 9.774, 0.247], [4.752, 8.921, 5.305], [1.12, 6.953, 6.997], [9.089, 7.264, 5.353], [4.88, 5.252, 9.98], [2.113, 4.862, 10.133], [3.337, 7.257, 8.659], [1.902, 0.85, 4.178], [8.959, 7.15, 8.195], [5.255, 8.299, 0.196]], "O": [[3.782, 1.0, 6.268], [2.506, 9.3, 7.086], [0.561, 6.334, 3.525], [9.011, 2.058, 0.573], [8.455, 9.063, 10.141], [7.191, 6.407, 1.108], [6.155, 10.131, 3.06], [3.069, 6.992, 0.891], [9.072, 4.613, 10.117], [5.275, 2.823, 8.695], [9.61, 0.988, 3.962], [8.617, 3.903, 2.348], [8.109, 3.613, 5.092], [8.865, 9.812, 7.704], [6.771, 3.345, 0.406], [3.046, 4.615, 2.505], [3.807, 2.729, 4.328], [3.717, 5.288, 5.009], [6.162, 7.552, 3.403], [9.701, 4.939, 6.696], [1.744, 2.673, 6.213], [9.013, 7.782, 2.622], [5.925, 7.152, 8.08], [7.176, 4.652, 7.423], [0.517, 8.983, 4.026], [8.901, 2.531, 7.413], [5.549, 4.479, 3.24]], "Si": [[8.388, 3.588, 0.799], [3.304, 6.021, 9.892], [1.256, 10.015, 0.018], [0.547, 0.183, 3.378], [5.203, 8.896, 3.68], [2.541, 3.757, 1.05], [1.872, 8.013, 8.034], [2.741, 1.806, 5.257], [9.949, 7.6, 3.937], [4.913, 8.202, 8.858], [9.344, 8.685, 8.819], [9.838, 6.649, 6.786], [0.318, 1.728, 0.791], [5.168, 3.548, 10.156], [8.384, 3.889, 6.658], [4.106, 9.754, 6.593], [3.747, 8.561, 0.998], [4.038, 4.283, 3.808]], "Sr": [[3.563, 0.934, 2.304], [7.709, 5.659, 3.74], [7.128, 8.448, 6.432], [7.468, 1.957, 3.474], [0.204, 6.406, 0.961], [0.113, 0.648, 6.448], [4.79, 4.948, 7.219], [7.459, 1.175, 8.898], [0.366, 3.719, 3.947], [3.459, 1.21, 8.892], [0.605, 3.692, 8.44], [2.543, 7.424, 4.739]], "Y": [[5.143, 6.193, 1.792], [7.298, 8.593, 1.532], [7.362, 5.96, 9.304]]}}, "structure_relaxed_by_dft": {"cubic_cell_side_angstrom": 10.366, "positions_angstrom": {"N": [[1.137, 2.974, 1.585], [0.889, 1.198, 9.627], [0.718, 8.71, 9.239], [3.88, 8.654, 2.649], [5.034, 9.694, 8.005], [0.544, 0.17, 1.63], [3.927, 2.788, 0.684], [2.892, 9.801, 0.229], [4.773, 8.974, 5.276], [1.13, 6.962, 6.96], [9.103, 7.211, 5.34], [4.894, 5.251, 9.992], [2.122, 4.857, 10.124], [3.362, 7.258, 8.646], [1.769, 0.913, 4.237], [8.954, 7.141, 8.176], [5.28, 8.319, 0.186]], "O": [[3.772, 1.003, 6.255], [2.527, 9.265, 7.045], [0.624, 6.316, 3.538], [9.007, 2.057, 0.609], [8.475, 9.027, 10.14], [7.193, 6.393, 1.131], [6.165, 10.162, 3.035], [3.063, 7.007, 0.866], [9.081, 4.608, 10.128], [5.322, 2.813, 8.722], [9.495, 0.898, 3.949], [8.63, 3.92, 2.366], [8.172, 3.601, 5.083], [8.838, 9.816, 7.715], [6.777, 3.369, 0.431], [3.05, 4.634, 2.488], [3.725, 2.732, 4.311], [3.756, 5.302, 4.994], [6.194, 7.595, 3.406], [9.723, 4.921, 6.726], [1.771, 2.68, 6.312], [9.054, 7.725, 2.621], [5.943, 7.149, 8.069], [7.173, 4.669, 7.374], [0.533, 8.953, 4.022], [8.882, 2.538, 7.428], [5.538, 4.434, 3.223]], "Si": [[8.391, 3.596, 0.817], [3.32, 6.019, 9.881], [1.249, 10.016, 10.347], [0.48, 0.153, 3.4], [5.217, 8.925, 3.653], [2.547, 3.758, 1.052], [1.891, 7.998, 8.014], [2.696, 1.817, 5.287], [9.979, 7.559, 3.94], [4.939, 8.205, 8.85], [9.343, 8.671, 8.803], [9.853, 6.627, 6.784], [0.316, 1.72, 0.803], [5.17, 3.544, 10.174], [8.395, 3.893, 6.653], [4.11, 9.764, 6.58], [3.757, 8.583, 0.961], [4.028, 4.275, 3.798]], "Sr": [[3.403, 0.917, 2.303], [7.67, 5.662, 3.732], [7.145, 8.431, 6.419], [7.386, 1.98, 3.472], [0.272, 6.367, 1.004], [0.082, 0.668, 6.484], [4.787, 4.974, 7.225], [7.47, 1.175, 8.917], [0.345, 3.72, 3.939], [3.455, 1.245, 8.891], [0.585, 3.691, 8.483], [2.571, 7.464, 4.763]], "Y": [[5.14, 6.24, 1.801], [7.356, 8.581, 1.557], [7.353, 5.961, 9.314]]}}, "run_times": ["a learned potential's quench at 7 K/ps in LAMMPS, 4 melts to a run, 4 runs (398 to 400 atoms): 4,088 to 4,334 s each on 4 vCPUs (AMD EPYC).", "a learned potential's quench of 6 small cells in LAMMPS (77 atoms): 294 s on 4 vCPUs (AMD EPYC).", "r²SCAN relaxation, 6 runs (77 to 83 atoms): 40 to 76 s each on 16 vCPUs (Intel Xeon).", "r²SCAN single point, 6 runs (77 to 83 atoms): 10 to 28 s each on 16 vCPUs (Intel Xeon).", "HSE06 single point, 6 runs (77 to 83 atoms): 19 to 35 s each on 16 vCPUs (Intel Xeon)."]}